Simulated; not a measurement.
{"formula": "ThTa6Cl18", "space_group": "R-3", "property": "Bader charges", "method": {"name": "r²SCAN+rVV10, with Bader's analysis of the density", "program": "our DFT code", "known_error": "In our tests on over 100 crystals, our DFT code's and VASP's mean charges of an element differed by 0.01 e in the median, and by about 0.3 e at most, in perchlorates, where our DFT code's match a calculation with all the electrons."}, "notes": ["Sites are numbered by element in the order of the structure's list, and are given only where an element's atoms differ by 0.05 e or more.", "A Bader charge is not an oxidation state: in a salt it's usually smaller, and in an alloy it also counts how the atoms share the space.", "Our own script averages the atoms' charges, and gives any maximum of the density on a bond between two like atoms of a non-metal or metalloid to those atoms.", "The values leave out spin–orbit coupling.", "The remaining notes are on the crystal's structure and ground state.", "The gap of a halide in r²SCAN+rVV10 is typically 25 to 35% too narrow, by our tests.", "With spin–orbit coupling a gap in r²SCAN+rVV10 is usually too narrow, so it needn't be nearer the real one than the gap without."], "values": {"mean_charges_e": {"Th": 2.63, "Ta": 1.43, "Cl": -0.62}, "charges_of_unlike_sites_e": {"Cl1": -0.66, "Cl2": -0.61, "Cl3": -0.6}, "mean_basin_volumes_Å3": {"Th": 20.2, "Ta": 13.7, "Cl": 27.8}}, "structure": {"cell": {"a": 9.312, "c": 25.565}, "sites": [["Th", "3a", 0, 0, 0], ["Ta", "18f", 0.0381, 0.1927, 0.5455], ["Cl", "18f", 0.0334, 0.2513, 0.9393], ["Cl", "18f", 0.0456, 0.231, 0.3905], ["Cl", "18f", 0.0582, 0.2491, 0.1672]], "relaxed_in": "r²SCAN+rVV10", "starting_structure": "a guess, made by putting other elements into another crystal's structure, and relaxing or resizing it with learned potentials"}, "ground_state": {"method": "r²SCAN+rVV10", "program": "our DFT code", "energy_above_hull_meV_per_atom": 0, "magnetic_order": "none"}, "notes_on_the_results": {"notes": ["The basins leave out 6% of the cell, where the density is under 0.001 electrons per bohr³."]}, "run_times": {"this_property": ["Our DFT code, r²SCAN+rVV10 single point with Bader charges (25 atoms, 4×4×4 k-mesh): 32 s on 16 vCPUs (Intel Xeon)."]}}